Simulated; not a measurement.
{"series": "N at the Σ7 (321)[-111] symmetric tilt boundary of bcc metals", "what_changes": "the host", "about": "These values are gathered from the members' own records, and the series may have further members that aren't given here. A pair of members is compared in the methods that have both. The methods disagree on it if two put it in opposite orders, each by more than any stated margin, and it's otherwise too close to tell if one is within that margin. Signs are counted likewise. A percentage is null where the mean size is within the margin. Agreement between methods doesn't show that they're right.", "quantities": [{"quantity": "segregation energy, in eV: the guest's lowest form at the boundary less its lowest in the bulk, so negative where it's bound", "methods_and_checks": ["r²SCAN relaxations, from a learned potential's search, with the other methods as single points on those structures, scaled to their own lattices. They're at 0 K, with one guest in a small periodic cell. In our tests on 14 cases in metals, twice the area moved the lowest segregation energy by 0.04 eV on average (6% of the mean size, and at most 0.20 eV), and the change in the work of separation by 0.05 eV on average (5% of the mean size, and at most 0.39 eV). Harder searches on other potentials found a form over 0.05 eV lower, in the bulk or at the boundary, in none of 40 random cases, and on the faces in 1 of 40. This sort missed its lab check, of segregation energies in metals. Differences between guests' enthalpies in one metal were off by 0.43 eV, or 139% of their measured size. The median of three of our higher-energy boundaries stood for a polycrystal. Ours is the lowest site's energy at 0 K, while a measurement is made hot, and averages over many sites."], "members": [{"member": "Mo", "r²SCAN": -1.74, "PBEsol": -1.71, "RPBE": -1.6}, {"member": "W", "r²SCAN": -2.3, "PBEsol": -2.25, "RPBE": -2.14}], "agreement": {"margin": 0.05, "all methods": {"on_each_member's_sign": {"agree": 2, "disagree": 0}, "on_each_pair's_order": {"agree": 1, "disagree": 0}}, "PBEsol against r²SCAN": {"on_each_member's_sign": {"agree": 2, "disagree": 0}, "on_each_pair's_order": {"agree": 1, "disagree": 0}, "mean_difference": 0.04, "mean_absolute_difference_as_percent_of_the_mean_size": 2.0, "mean_absolute_difference_in_changes_between_members_as_percent_of_their_mean_size": 3.6}, "RPBE against r²SCAN": {"on_each_member's_sign": {"agree": 2, "disagree": 0}, "on_each_pair's_order": {"agree": 1, "disagree": 0}, "mean_difference": 0.15, "mean_absolute_difference_as_percent_of_the_mean_size": 7.4, "mean_absolute_difference_in_changes_between_members_as_percent_of_their_mean_size": 3.6}}}, {"quantity": "change in the ideal work of separation, in eV for each guest, when the boundary is parted into two free faces, with the guest in its lowest form on or just under either face", "methods_and_checks": ["r²SCAN relaxations, from a learned potential's search, with the other methods as single points on those structures, scaled to their own lattices. They're at 0 K, with one guest in a small periodic cell. In our tests on 14 cases in metals, twice the area moved the lowest segregation energy by 0.04 eV on average (6% of the mean size, and at most 0.20 eV), and the change in the work of separation by 0.05 eV on average (5% of the mean size, and at most 0.39 eV). Harder searches on other potentials found a form over 0.05 eV lower, in the bulk or at the boundary, in none of 40 random cases, and on the faces in 1 of 40. This sort passed its lab check, of the sign of a guest's effect on cohesion in metals. Most of those measurements are loose, and the size of the change is unchecked."], "members": [{"member": "Mo", "r²SCAN": -0.61, "PBEsol": -0.48, "RPBE": -0.73}, {"member": "W", "r²SCAN": -1.22, "PBEsol": -1.02, "RPBE": -1.29}], "agreement": {"margin": 0.05, "all methods": {"on_each_member's_sign": {"agree": 2, "disagree": 0}, "on_each_pair's_order": {"agree": 1, "disagree": 0}}, "PBEsol against r²SCAN": {"on_each_member's_sign": {"agree": 2, "disagree": 0}, "on_each_pair's_order": {"agree": 1, "disagree": 0}, "mean_difference": 0.165, "mean_absolute_difference_as_percent_of_the_mean_size": 18.0, "mean_absolute_difference_in_changes_between_members_as_percent_of_their_mean_size": 11.5}, "RPBE against r²SCAN": {"on_each_member's_sign": {"agree": 2, "disagree": 0}, "on_each_pair's_order": {"agree": 1, "disagree": 0}, "mean_difference": -0.095, "mean_absolute_difference_as_percent_of_the_mean_size": 10.4, "mean_absolute_difference_in_changes_between_members_as_percent_of_their_mean_size": 8.2}}}]}